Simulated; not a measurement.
{"material": "P4₂/mnm TiO₂(110) on F-43m AgI(110)", "family": "junctions of semiconductors and insulators", "design": {"substrate": "AgI", "film": "TiO2", "fit": 1}, "method": "One abrupt interface between two stoichiometric slabs in vacuum, at 0 K, with the film strained to the substrate. Indices are on the axes of each space group's standard setting. Each crystal was relaxed beforehand in r²SCAN+rVV10 in VASP. The learned potential PET-MAD ranked its faces and endings, and with D3 chose the arrangement, and but for magnetic metals and some other magnets set the film's thinning and inner displacements and each slab's far face, which DFT holds as they are. r²SCAN+rVV10 in our DFT code (PAW, 480 eV, dipole correction) relaxed up to 6 Å on each side of the interface, and the same atoms of each slab alone, for up to three pairs of endings. The values are those of the pair with the highest work of separation less the cost of its two cuts, which is the potential's less what the bare slabs gain in DFT. Band edges are those of the unstrained bulk crystals in HSE06, plus any spin–orbit shift from r²SCAN in VASP, lined up by the atoms' potentials in each slab's middle, and followed to the interface along any field there.", "check_against_measurements": {"summary": "The valence offsets were compared with published measurements on 103 pairs, whatever face was measured, and the conduction offsets on 40, many of them derived from measured gaps. They were 0.91 and 0.93 eV off (root mean square). Half of the valence offsets were within 0.38 eV, but 19 missed by over 1 eV, and the worst by 3.9 eV. Sorted afterwards, those with a face that is said to be made neutral by a partly filled plane, or with a warning of a field, did no better than predicting no change, and those with a gap of over 6 eV were about 1.2 eV off. The work and the dipole are unchecked. About a fifth of the library was added after this comparison: most of its magnets, ordered alloys and semimetals, every crystal of over 24 atoms, and those with Pr, Nd or a noble gas.", "properties": {"valence offset": {"bar": "missed, with a mean error in a change of 0.92 eV, against a bar of 0.35 and 1.76 for predicting no change", "least_change_taken_as_resolved": "0.95 eV"}, "conduction offset": {"bar": "missed, with a mean error in a change of 0.70 eV, against a bar of 0.35 and 1.42 for predicting no change", "least_change_taken_as_resolved": "0.95 eV"}}}, "known_limit": "Our DFT code often warns that a k-mesh, which is shifted off Γ, lacks the crystal's symmetry. For 107 bulk crystals with that warning, the HSE06 gaps were within 0.1 eV of VASP's. Its effect on the slabs is untested.", "warnings": ["Nothing tests how far the two crystals would react in time, or whether this interface could be grown. Other faces, endings or oxygen contents can give very different values."], "caution": "Some of these results are doubtful; see the notes after them.", "substrate": {"formula": "AgI", "space_group": "F-43m", "lattice_lengths_A": [6.512, 6.512, 6.512], "face": "(110)", "cells_in_the_ending": 1, "outer_planes_before_relaxing": "AgI, AgI at 2.3 Å", "on_the_relaxed_bare_face": "each element's outermost atom lies at a depth of 0.0 Å for I and 1.3 Å for Ag", "hse06_gap_eV": 2.28, "r2scan_rvv10_gap_without_spin_orbit_coupling_eV": 1.75, "spin_orbit_coupling_included": true, "bare_ionisation_energy_eV": 6.19, "bare_electron_affinity_eV": 3.91}, "film": {"formula": "TiO2", "space_group": "P4_2/mnm", "lattice_lengths_A": [4.587, 4.587, 2.957], "face": "(110)", "cells_in_the_ending": 1, "outer_planes_before_relaxing": "O, Ti₂O₂ at 1.3 Å, O at 2.5 Å", "on_the_relaxed_bare_face": "each element's outermost atom lies at a depth of 0.0 Å for O and 1.0 Å for Ti", "note": "The lattice lengths are the unstrained crystal's, and the bare levels the strained film's.", "hse06_gap_eV": 3.37, "r2scan_rvv10_gap_without_spin_orbit_coupling_eV": 2.21, "spin_orbit_coupling_included": false, "bare_ionisation_energy_eV": 8.03, "bare_electron_affinity_eV": 4.66}, "fit": "3 cells of TiO₂(110) on 2 of AgI(110), with [1-10] along [001], in 60.0 Å² and 140 atoms; the film is strained by +3.8% and +0.4% in the plane and −1.1% along its normal", "values": {"valence_offset_eV": -2.17, "conduction_offset_eV": -1.07, "work_of_separation_J_per_m2": 0.42, "shortest_distance_across_A": 2.39, "interface_dipole_eV": -0.33, "alignment": "staggered (type II), with the lower conduction edge in TiO₂ and the higher valence edge in AgI"}, "standard_errors": {}, "definitions": {"valence_offset_eV": "The film's valence edge less the substrate's.", "conduction_offset_eV": "The film's conduction edge less the substrate's.", "work_of_separation_J_per_m2": "The energy to part the interface into two relaxed slabs, with the film still strained.", "shortest_distance_across_A": "The shortest distance between an atom of the substrate and one of the film.", "interface_dipole_eV": "How far joining raises the film's levels against the substrate's, from where a common vacuum level puts them."}, "search": ["the learned potential PET-MAD, with D3's dispersion, relaxed 32 placings, and has a work of separation of 0.51 J/m² for this one", "AgI ends, before relaxing and in one cell of its face, in AgI, AgI at 2.3 Å", "TiO₂ ends, before relaxing and in one cell of its face, in O, Ti₂O₂ at 1.3 Å, O at 2.5 Å"], "other_endings": [], "bonding": "shortest distance across 2.39 Å (O–Ag, the film's atom first); contacts within 1.17 times their covalent radii and 0.7 Å of both atoms' shortest: O–Ag 3.3 per nm² at 2.39–2.41 Å, Ti–I 3.3 per nm² at 3.09–3.47 Å", "structure": {"cell_A": [[0.0, 6.512, 0.0], [-9.21, 0.0, 0.0], [0.0, 0.0, 50.4]], "symbols": "Ag I Ag I Ag I Ag I Ag I Ag I Ag I Ag I Ag I Ag I Ag I Ag I Ag I Ag I Ag I Ag I O Ti Ti O O O O Ti Ti O O O O Ti Ti O O O O Ti Ti O O O O Ti Ti O O O O Ti Ti O O O O Ti Ti O O O O Ti Ti O O O O Ti Ti O O O O Ti Ti O O O O Ti Ti O O O O Ti Ti O O O O Ti Ti O O O O Ti Ti O O O O Ti Ti O O O O Ti Ti O O O O Ti Ti O O O O Ti Ti O O O", "substrate_atoms": 32, "positions_from_the_learned_potential_A": [[-2.74, 2.56, 8.29], [-5.0, 1.72, 6.95], [-4.33, 0.2, 9.18], [-2.12, 5.03, 9.46], [-2.3, 3.26, 11.66], [-4.6, 1.63, 11.66], [-4.6, 0.0, 13.96], [-2.3, 4.88, 13.96], [-2.3, 3.26, 16.27], [-4.6, 1.63, 16.27], [-4.6, 0.0, 18.57], [-2.3, 4.88, 18.57], [-2.37, 3.34, 21.0], [-4.6, 1.61, 20.88], [-4.76, 6.48, 23.21], [-2.28, 5.06, 23.16], [-7.34, 2.56, 8.29], [-0.4, 1.72, 6.95], [-8.94, 0.2, 9.18], [-6.73, 5.03, 9.46], [-6.91, 3.26, 11.66], [0.0, 1.63, 11.66], [0.0, 0.0, 13.96], [-6.91, 4.88, 13.96], [-6.91, 3.26, 16.27], [0.0, 1.63, 16.27], [0.0, 0.0, 18.57], [-6.91, 4.88, 18.57], [-6.92, 3.16, 20.82], [-0.09, 1.67, 20.82], [-9.12, 0.17, 23.19], [-7.01, 4.79, 23.07], [-2.02, 4.71, 43.45], [-2.04, 1.46, 42.04], [-3.48, 4.71, 42.43], [-3.58, 0.23, 42.34], [-3.58, 2.67, 42.35], [-2.1, 4.71, 40.94], [-2.07, 1.48, 40.26], [-2.07, 4.86, 39.11], [-3.62, 1.62, 38.91], [-3.62, 3.42, 39.01], [-3.62, 6.01, 39.03], [-2.08, 1.46, 37.77], [-2.08, 4.72, 37.06], [-2.08, 1.46, 35.81], [-3.62, 4.72, 35.81], [-3.62, 0.19, 35.81], [-3.62, 2.73, 35.81], [-2.08, 4.72, 34.56], [-2.08, 1.46, 33.85], [-2.08, 4.72, 32.6], [-3.62, 1.46, 32.6], [-3.62, 3.45, 32.6], [-3.62, 5.99, 32.6], [-2.08, 1.46, 31.35], [-2.08, 4.72, 30.64], [-2.11, 1.61, 29.35], [-3.61, 4.87, 29.5], [-3.61, 0.17, 29.41], [-3.61, 2.75, 29.39], [-2.09, 4.73, 28.13], [-2.06, 1.45, 27.48], [-2.12, 4.74, 26.32], [-3.71, 1.48, 26.05], [-3.65, 3.48, 26.09], [-3.65, 5.94, 26.12], [-2.12, 1.45, 24.99], [-5.09, 4.71, 43.45], [-5.11, 1.46, 42.04], [-6.55, 4.71, 42.43], [-6.65, 0.23, 42.34], [-6.65, 2.67, 42.35], [-5.17, 4.71, 40.94], [-5.14, 1.48, 40.26], [-5.14, 4.86, 39.11], [-6.69, 1.62, 38.91], [-6.69, 3.42, 39.01], [-6.69, 6.01, 39.03], [-5.15, 1.46, 37.77], [-5.15, 4.72, 37.06], [-5.15, 1.46, 35.81], [-6.69, 4.72, 35.81], [-6.69, 0.19, 35.81], [-6.69, 2.73, 35.81], [-5.15, 4.72, 34.56], [-5.15, 1.46, 33.85], [-5.15, 4.72, 32.6], [-6.69, 1.46, 32.6], [-6.69, 3.45, 32.6], [-6.69, 5.99, 32.6], [-5.15, 1.46, 31.35], [-5.15, 4.72, 30.64], [-5.17, 1.59, 29.32], [-6.69, 4.87, 29.52], [-6.68, 0.17, 29.4], [-6.69, 2.75, 29.39], [-5.16, 4.72, 28.17], [-5.12, 1.46, 27.48], [-5.19, 4.7, 26.4], [-6.81, 1.44, 26.04], [-6.7, 3.46, 26.14], [-6.7, 5.93, 26.14], [-5.19, 1.41, 24.96], [-8.16, 4.71, 43.45], [-8.18, 1.46, 42.04], [-0.41, 4.71, 42.43], [-0.51, 0.23, 42.34], [-0.51, 2.67, 42.35], [-8.24, 4.71, 40.94], [-8.21, 1.48, 40.26], [-8.21, 4.86, 39.11], [-0.55, 1.62, 38.91], [-0.55, 3.42, 39.01], [-0.55, 6.01, 39.03], [-8.22, 1.46, 37.77], [-8.22, 4.72, 37.06], [-8.22, 1.46, 35.81], [-0.55, 4.72, 35.81], [-0.55, 0.19, 35.81], [-0.55, 2.73, 35.81], [-8.22, 4.72, 34.56], [-8.22, 1.46, 33.85], [-8.22, 4.72, 32.6], [-0.55, 1.46, 32.6], [-0.55, 3.45, 32.6], [-0.55, 5.99, 32.6], [-8.22, 1.46, 31.35], [-8.22, 4.72, 30.64], [-8.24, 1.61, 29.33], [-0.56, 4.88, 29.48], [-0.54, 0.17, 29.41], [-0.55, 2.75, 29.39], [-8.24, 4.73, 28.15], [-8.2, 1.45, 27.47], [-8.25, 4.7, 26.36], [-0.68, 1.48, 26.07], [-0.55, 3.48, 26.08], [-0.55, 5.93, 26.08], [-8.26, 1.42, 24.96]], "relaxed_positions_A": [[-2.74, 2.56, 8.29], [-5.0, 1.72, 6.95], [-4.33, 0.2, 9.18], [-2.12, 5.03, 9.46], [-2.3, 3.26, 11.66], [-4.6, 1.63, 11.66], [-4.6, 0.0, 13.96], [-2.3, 4.88, 13.96], [-2.3, 3.26, 16.27], [-4.6, 1.63, 16.27], [-4.6, 0.0, 18.57], [-2.3, 4.88, 18.57], [-2.39, 3.34, 20.95], [-4.6, 1.59, 20.91], [-4.76, 6.4, 23.17], [-2.27, 5.0, 23.2], [-7.34, 2.56, 8.29], [-0.4, 1.72, 6.95], [-8.94, 0.2, 9.18], [-6.73, 5.03, 9.46], [-6.91, 3.26, 11.66], [0.0, 1.63, 11.66], [0.0, 0.0, 13.96], [-6.91, 4.88, 13.96], [-6.91, 3.26, 16.27], [0.0, 1.63, 16.27], [0.0, 0.0, 18.57], [-6.91, 4.88, 18.57], [-6.92, 3.15, 20.78], [-0.1, 1.68, 20.83], [-9.1, 0.12, 23.12], [-7.02, 4.75, 23.1], [-2.02, 4.72, 43.44], [-2.04, 1.46, 42.04], [-3.48, 4.72, 42.42], [-3.58, 0.24, 42.34], [-3.58, 2.67, 42.35], [-2.11, 4.71, 40.94], [-2.07, 1.48, 40.26], [-2.07, 4.87, 39.11], [-3.62, 1.63, 38.91], [-3.62, 3.43, 39.0], [-3.62, 6.02, 39.03], [-2.08, 1.47, 37.77], [-2.08, 4.73, 37.06], [-2.08, 1.47, 35.81], [-3.62, 4.73, 35.81], [-3.62, 0.2, 35.81], [-3.62, 2.74, 35.81], [-2.08, 4.73, 34.56], [-2.08, 1.47, 33.85], [-2.08, 4.73, 32.6], [-3.62, 1.47, 32.6], [-3.62, 3.46, 32.6], [-3.62, 6.0, 32.6], [-2.08, 1.47, 31.35], [-2.08, 4.73, 30.64], [-2.13, 1.6, 29.33], [-3.61, 4.86, 29.47], [-3.6, 0.17, 29.41], [-3.61, 2.76, 29.4], [-2.09, 4.74, 28.12], [-2.05, 1.47, 27.48], [-2.12, 4.77, 26.28], [-3.7, 1.49, 26.03], [-3.65, 3.49, 26.09], [-3.64, 5.95, 26.13], [-2.12, 1.47, 24.99], [-5.09, 4.72, 43.44], [-5.11, 1.46, 42.04], [-6.55, 4.72, 42.42], [-6.65, 0.24, 42.34], [-6.65, 2.67, 42.35], [-5.18, 4.71, 40.94], [-5.14, 1.48, 40.26], [-5.14, 4.87, 39.11], [-6.69, 1.63, 38.91], [-6.69, 3.43, 39.0], [-6.69, 6.02, 39.03], [-5.15, 1.47, 37.77], [-5.15, 4.73, 37.06], [-5.15, 1.47, 35.81], [-6.69, 4.73, 35.81], [-6.69, 0.2, 35.81], [-6.69, 2.74, 35.81], [-5.15, 4.73, 34.56], [-5.15, 1.47, 33.85], [-5.15, 4.73, 32.6], [-6.69, 1.47, 32.6], [-6.69, 3.46, 32.6], [-6.69, 6.0, 32.6], [-5.15, 1.47, 31.35], [-5.15, 4.73, 30.64], [-5.2, 1.58, 29.31], [-6.7, 4.85, 29.51], [-6.67, 0.17, 29.4], [-6.69, 2.76, 29.4], [-5.15, 4.72, 28.16], [-5.11, 1.48, 27.48], [-5.19, 4.69, 26.38], [-6.8, 1.44, 26.03], [-6.68, 3.46, 26.16], [-6.69, 5.95, 26.15], [-5.18, 1.41, 24.96], [-8.16, 4.72, 43.44], [-8.18, 1.46, 42.04], [-0.41, 4.72, 42.42], [-0.51, 0.24, 42.34], [-0.51, 2.67, 42.35], [-8.24, 4.71, 40.94], [-8.21, 1.48, 40.26], [-8.21, 4.87, 39.11], [-0.55, 1.63, 38.91], [-0.55, 3.43, 39.0], [-0.55, 6.02, 39.03], [-8.22, 1.47, 37.77], [-8.22, 4.73, 37.06], [-8.22, 1.47, 35.81], [-0.55, 4.73, 35.81], [-0.55, 0.2, 35.81], [-0.55, 2.74, 35.81], [-8.22, 4.73, 34.56], [-8.22, 1.47, 33.85], [-8.22, 4.73, 32.6], [-0.55, 1.47, 32.6], [-0.55, 3.46, 32.6], [-0.55, 6.0, 32.6], [-8.22, 1.47, 31.35], [-8.22, 4.73, 30.64], [-8.27, 1.59, 29.32], [-0.57, 4.86, 29.45], [-0.53, 0.17, 29.41], [-0.55, 2.75, 29.4], [-8.24, 4.72, 28.14], [-8.2, 1.47, 27.47], [-8.25, 4.7, 26.34], [-0.66, 1.5, 26.05], [-0.53, 3.49, 26.08], [-0.54, 5.94, 26.09], [-8.26, 1.42, 24.96]], "largest_force_eV_per_A": 0.077}, "notes_on_the_results": {"warnings": ["Alone, the slab of AgI has rearranged, moving an atom of Ag by 1.5 Å. Its bare levels are that slab's, and the work is measured against it."]}, "run_times": ["structure search with the learned potential PET-MAD and D3 (140 atoms): 252 s on 16 vCPUs (Intel Xeon).", "r²SCAN+rVV10 potentials and edges of a bulk crystal in our DFT code, 2 runs (2 to 6 atoms): 4 to 6 s each on 16 vCPUs (AMD EPYC).", "HSE06 band edges of a bulk crystal in our DFT code, 2 runs (2 to 6 atoms): 6 to 8 s each on 16 vCPUs (AMD EPYC).", "r²SCAN+rVV10 relaxation of a slab in our DFT code, 3 runs (32 to 140 atoms): 18 to 381 s each on 16 vCPUs (AMD EPYC, Intel Xeon).", "r²SCAN+rVV10 single point of a slab in our DFT code, 3 runs (32 to 140 atoms): 16 to 158 s each on 16 vCPUs (AMD EPYC)."]}